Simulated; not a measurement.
{"material": "amorphous Sb₂₃Si₉Ge₇Se₃₄.₂S₂₆.₈", "family": "chalcogenide glasses", "design": {"Ge": 7, "As": 0, "Sb": 23, "Si": 9, "Ga": 0, "chalcogens": {"Se": 56, "S": 44}}, "nominal_atomic_percent": {"Sb": 23, "Si": 9, "Ge": 7, "Se": 34.16, "S": 26.84}, "method": "One small cell of this glass, which a learned potential quenched from the melt. r²SCAN-D3 in the DFT code relaxed the atoms without spin, in a cell whose volume the potential had set, and HSE06 was run on the result. A gap lies between a cell's highest filled and lowest empty levels at Γ. The gap without tail states leaves about four orbitals per hundred atoms out of each band. The formation energy is from the elements' crystals, with no correction. The quench is many orders of magnitude faster than any real melt's, and the glass has no hydrogen or pores, so a deposited film may be denser or lighter. This composition may crystallise or unmix when it is really melted. In tests r²SCAN-D3 lowered the potential's resting cells by 20 to 75 meV/atom, so the potential's structures are approximate.", "check_against_measurements": "None of these values has been checked against measurements.", "atoms_in_the_cell": {"Ge": 5, "S": 21, "Sb": 18, "Se": 27, "Si": 7}, "shows_crystalline_order": false, "formation_energy_ev_per_atom": -0.297, "r2scan_gap_ev": 0.72, "r2scan_gap_without_tail_states_ev": 1.99, "hse06_gap_ev": 1.015, "hse06_gap_without_tail_states_ev": 2.502, "relaxation": {"converged": true, "steps": 28, "energy_change_ev": -1.693, "largest_force_left_ev_per_angstrom": 0.066}, "structure_from_the_learned_potential": {"cubic_cell_side_angstrom": 13.304, "positions_angstrom": {"Ge": [[5.973, 3.961, 12.78], [8.685, 6.888, 6.584], [7.653, 12.102, 10.003], [6.299, 12.704, 0.252], [1.465, 5.098, 7.39]], "S": [[6.497, 7.193, 7.101], [1.807, 6.753, 5.899], [2.825, 8.031, 1.249], [13.034, 10.132, 0.616], [8.028, 12.623, 3.16], [10.425, 2.385, 9.805], [5.367, 8.658, 12.186], [7.557, 10.078, 5.396], [11.997, 1.295, 12.795], [10.208, 8.294, 12.475], [4.322, 9.91, 6.285], [10.64, 10.079, 4.009], [2.123, 10.75, 3.452], [10.856, 4.658, 12.139], [4.32, 2.607, 0.184], [11.562, 13.137, 2.737], [13.281, 10.329, 6.421], [11.596, 13.119, 7.685], [6.83, 4.238, 4.131], [0.909, 3.884, 12.53], [3.508, 4.92, 8.306]], "Sb": [[8.603, 11.508, 1.042], [4.986, 7.132, 10.248], [7.483, 2.902, 6.106], [11.451, 3.481, 7.807], [9.514, 1.276, 2.873], [4.551, 10.679, 8.658], [1.021, 5.214, 4.131], [1.709, 0.442, 7.812], [1.283, 1.547, 11.844], [3.781, 3.053, 9.907], [1.627, 13.033, 4.098], [4.788, 5.349, 4.989], [1.805, 9.461, 12.739], [9.859, 6.238, 0.509], [5.969, 1.632, 1.754], [12.412, 10.955, 8.623], [11.792, 8.537, 5.58], [4.547, 11.143, 3.341]], "Se": [[7.856, 2.776, 0.339], [1.362, 11.892, 9.641], [9.861, 12.243, 10.861], [4.32, 11.541, 0.754], [0.308, 7.667, 11.591], [9.777, 1.893, 5.37], [12.082, 6.833, 1.69], [5.23, 7.647, 3.797], [8.906, 4.713, 7.59], [5.968, 5.906, 0.947], [12.115, 3.401, 2.159], [0.71, 2.283, 9.362], [1.566, 0.802, 1.671], [1.012, 3.262, 5.915], [4.211, 1.138, 8.163], [3.295, 5.843, 11.78], [7.674, 9.233, 1.898], [4.179, 0.273, 4.245], [6.272, 3.907, 10.428], [9.044, 6.858, 4.228], [3.097, 8.622, 9.318], [10.117, 8.468, 7.584], [7.018, 9.956, 9.209], [3.237, 4.45, 3.098], [8.017, 0.21, 8.124], [5.918, 13.16, 11.245], [12.884, 5.53, 8.777]], "Si": [[5.951, 8.695, 5.678], [10.097, 0.403, 9.087], [4.325, 7.189, 0.001], [12.653, 1.219, 1.598], [12.194, 8.295, 13.247], [12.244, 3.471, 13.161], [8.766, 9.108, 3.908]]}}, "structure_relaxed_by_dft": {"cubic_cell_side_angstrom": 13.304, "positions_angstrom": {"Ge": [[5.911, 3.621, 12.634], [8.833, 7.14, 6.637], [7.662, 11.947, 10.264], [6.228, 12.596, 0.448], [1.544, 4.842, 7.206]], "S": [[6.663, 7.533, 7.126], [1.895, 6.665, 5.924], [2.693, 7.733, 1.002], [13.179, 10.322, 0.15], [7.899, 13.18, 3.282], [10.541, 2.23, 9.712], [5.126, 8.429, 11.933], [7.896, 10.369, 5.494], [11.039, 1.456, 0.064], [10.22, 8.487, 12.196], [4.88, 10.692, 6.594], [11.019, 10.364, 4.258], [2.003, 10.614, 3.52], [10.486, 4.836, 12.162], [4.164, 2.412, 13.285], [11.341, 0.622, 3.544], [0.308, 9.993, 6.893], [11.533, 12.776, 7.781], [6.935, 4.487, 4.455], [0.328, 3.455, 11.997], [3.585, 4.522, 8.091]], "Sb": [[8.764, 12.032, 1.267], [5.043, 6.724, 10.043], [7.294, 3.562, 6.67], [11.828, 2.925, 7.678], [9.258, 1.961, 3.434], [4.718, 10.389, 9.061], [1.258, 5.335, 3.907], [1.946, 13.24, 7.668], [0.785, 1.085, 11.382], [3.689, 2.724, 9.935], [1.348, 12.945, 3.908], [4.835, 5.76, 5.103], [1.956, 9.35, 12.459], [9.845, 6.622, 0.489], [5.776, 1.604, 1.76], [12.481, 10.747, 8.918], [12.003, 8.561, 5.704], [4.393, 11.177, 3.469]], "Se": [[7.786, 2.571, 0.306], [1.481, 11.703, 9.727], [9.904, 12.177, 11.056], [4.487, 11.051, 0.889], [0.307, 7.773, 11.188], [8.996, 1.738, 5.98], [12.176, 7.195, 1.428], [5.27, 8.13, 3.953], [9.227, 5.075, 7.665], [5.98, 5.688, 0.568], [12.255, 3.807, 2.037], [0.85, 1.977, 8.876], [0.929, 0.52, 1.468], [0.999, 3.229, 5.508], [4.315, 0.742, 8.266], [3.165, 5.598, 11.451], [8.125, 9.61, 1.983], [3.811, 0.428, 3.974], [6.24, 3.459, 10.29], [9.262, 7.154, 4.29], [3.46, 8.162, 8.627], [10.35, 8.596, 7.719], [7.23, 9.743, 9.526], [3.613, 4.74, 3.067], [7.954, 13.285, 8.333], [5.879, 12.974, 11.434], [12.883, 5.214, 8.487]], "Si": [[6.161, 9.166, 5.79], [10.078, 0.211, 9.178], [4.18, 6.88, 13.044], [12.229, 1.51, 1.842], [12.249, 8.509, 12.854], [11.819, 3.467, 13.076], [9.131, 9.445, 4.017]]}}, "run_times": ["a learned potential's quench at 0.5 K/ps in LAMMPS, 4 melts to a run, 4 runs (399 to 401 atoms): 4,468 to 4,706 s each on 4 vCPUs (Intel Xeon).", "a learned potential's quench of 6 small cells in LAMMPS (79 atoms): 231 s on 4 vCPUs (AMD EPYC).", "r²SCAN-D3 relaxation, 6 runs (77 to 79 atoms): 190 to 430 s each on 16 vCPUs (AMD EPYC, Intel Xeon).", "r²SCAN-D3 single point, 6 runs (77 to 79 atoms): 10 to 22 s each on 16 vCPUs (AMD EPYC, Intel Xeon).", "HSE06 single point, 6 runs (77 to 79 atoms): 26 to 43 s each on 16 vCPUs (AMD EPYC, Intel Xeon)."]}